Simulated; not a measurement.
{"reaction": "Mo(CH2CHCH2)Cp(CO) + Si2H6 → Mo(CH2CHCH2)(SiH3)2Cp(CO)", "what": "Oxidative addition in the gas: the metal inserts into the Si–SiH3 bond of Si2H6.", "abbreviations": {"Cp": "cyclopentadienyl, C5H5", "CH2CHCH2": "allyl"}, "about": "One reaction of two uncharged molecules in the gas. The first is a precursor for atomic layer or chemical vapour deposition, a fragment of one or the product of its earlier exchanges, and the other a co-reactant, etchant, by-product or radical that it may meet. Such reactions run where doses overlap, and are only analogues of those on a surface. The reaction was listed by rule, so the same pair may react faster in another way, and its molecules may never have been made. Each is taken as a monomer, though some, such as BH3 and many of Al's, dimerise. Formulas show which atoms are joined, and no multiple bonds.", "method": {"program": "PySCF 2.15.1, in Gaussian basis sets with density fitting. Elements beyond Kr have scalar-relativistic core potentials, and lighter ones no relativity.", "search": "The learned potential OrbMol-v2 searched each molecule's shapes, conformers and spins. It sought the path from random guesses with the bonds half made, and by drawing the free molecules together, and followed each saddle down on both sides. Isomers of one complex are taken to interconvert freely.", "structures": "The lowest few forms of each molecule and the lowest path's saddles were relaxed in ωB97X-D3(BJ), in def2-TZVP with def2-SVP on C and H. So were that path's intermediates, and the reactants' complex and the deepest one where the potential binds them by over 34 kJ/mol, in one whole spin. That functional also gave the harmonic vibrations (by finite differences), the dipoles, the Mayer bond orders and the Hirshfeld charges, whose free atoms are spherical, spin-restricted Hartree–Fock ones.", "energies": "Single points on those structures in def2-TZVPD, with no counterpoise correction. ωB97M-V is the main method, and each molecule has the spin that is lowest in it. Open shells are unrestricted, and so is a singlet saddle, pair's complex or molecule with a partly filled d shell, where ωB97X-D3(BJ) finds that lower. Those states were tested for stability only in that functional, from which the others start. The d⁰ molecules of Cr, Ru and Os were tested too, unless a doubt says otherwise, but are taken as open shells only where all four functionals prefer that by 8 kJ/mol or more, since exact exchange favours it. Other singlet molecules are restricted and untested. r²SCAN has no exact exchange, and usually puts barriers too low. Spin–orbit coupling is left out, but for the levels of free O, OH and halogen atoms, which are from separate first-order PBE0 runs in our DFT code.", "thermal_terms": "Ideal gases at 1 bar, of rigid rotors with unscaled harmonic vibrations, each in one conformer. The entropy of modes under about 100 cm⁻¹ is damped by Grimme's formula. All the methods share these terms.", "rates": "Transition-state theory from the free reactants over each saddle, with Eckart's tunnelling. That is in series with their meeting, as hard spheres 5 Å across, and with the products' parting, by detailed balance with such a meeting (or for a single product, with its falling apart at kT/h). They're forward rates, in the limit of high pressure, with any complex in a steady state. An error of 10 kJ/mol changes one eightfold at 300 °C. The shared entropies' error can be tenfold too, and isn't in the spread."}, "known_errors": ["Against measurements on small molecules, ωB97M-V missed three of our five marks. Its reaction enthalpies are off by 7 kJ/mol on average (8%) in 27 cases with no transition metal, which passed, and by 20 (24%) in 14 with one, which missed. Its 16 rates of abstraction are off threefold on average, which passed. Its 12 other rates are off twentyfold, and their changes between like cases by 106%, which missed. The worst are its only two of transition metals: Ti(NMe2)4 with NH3 is ten million times too slow, for no known reason, and Fe(CO)4 with H2, which changes spin, 20,000 times too fast. Its 20 activation energies are off by 7 kJ/mol (42%), which missed. In that order CCSD(T), which lacks that Ti case, is off by 6%, 16%, elevenfold, eightfold and 21%. Four more cases have no calculated rate. Nearly all the rates are of silanes and germanes, and none is of Mo, W, Ru, Rh or Ir, nor of an exchange between centres, a silylation, an addition to an oxo or a transfer of O.", "In 47 random cases with a rate, most of them small, a separate search from other random starts gave one over ten times higher in 1 (2%), by 300,000 times, and over ten times lower in 2.", "DFT refines only the potential's lowest saddle for a stage, unless that fails. "], "molecules": {"Mo(CH2CHCH2)Cp(CO)": {"spin": "singlet", "other_spins_over_it_kJ_mol": {"triplet": {"ωB97M-V": 10.3, "PW6B95-D3(BJ)": 19.9, "PBE0-D3(BJ)": 11.0, "r²SCAN-D4": 9.8}}, "charges_e": ["Mo +0.43"], "dipole_D": 2.47, "symmetry_number": 1}, "Si2H6": {"spin": "singlet", "reacting_bonds": ["Si–Si 2.33 Å, order 0.95"], "charges_e": ["Si +0.20"], "dipole_D": 0.0, "symmetry_number": 6}, "Mo(CH2CHCH2)(SiH3)2Cp(CO)": {"spin": "singlet", "reacting_bonds": ["Mo–Si 2.52 Å, order 0.81"], "charges_e": ["Mo +0.32"], "dipole_D": 4.83, "symmetry_number": 1}}, "the_parted_bond_in_the_product": "Si–Si 4.60 Å, order 0.00", "reaction_enthalpy_at_298_K_kJ_mol": {"ωB97M-V": -157.4, "PW6B95-D3(BJ)": -161.6, "PBE0-D3(BJ)": -165.7, "r²SCAN-D4": -153.5, "range": "12.2 kJ/mol, 8% of their mean size", "signs": "agree"}, "of_which_zero_point_kJ_mol": 18.6, "reaction_entropy_at_298_K_J_mol_K": -203.6, "ωB97M-V_reaction_free_energy_at_1_bar_kJ_mol": {"100 °C": -81.2, "200 °C": -60.5, "300 °C": -39.8, "400 °C": -19.3}, "paths": [{"whole_spin": "singlet", "tries": 288, "path": "The lowest found. A lower one may exist.", "stages": [{"saddle_between": "the reactants' complex and an intermediate with both the old and the new bonds, by descents in DFT", "imaginary_mode_cm-1": "295i", "enthalpy_over_the_free_reactants_at_298_K_kJ_mol": {"ωB97M-V": -2.8, "PW6B95-D3(BJ)": -16.0, "PBE0-D3(BJ)": -11.6, "r²SCAN-D4": -6.9, "range": "13.2 kJ/mol, 142% of their mean size", "signs": "agree"}, "of_which_zero_point_kJ_mol": 8.6, "entropy_at_298_K_J_mol_K": -183.3, "parting": ["Si–Si 2.35 Å, order 0.88"], "forming": ["Mo–Si 3.08 Å, order 0.19", "Mo–Si 3.25 Å, order 0.14"], "charge_on_the_first_reactants_atoms_e": 0.03, "structure_Å": "Mo 0.00 0.00 0.00; C 1.45 -0.45 1.64; H 1.59 0.25 2.47; H 2.39 -0.81 1.21; C 0.36 -1.37 1.71; H -0.37 -1.37 2.53; C 0.19 -2.17 0.55; H 1.08 -2.53 0.02; H -0.67 -2.86 0.51; C 0.91 -0.36 -2.17; H 0.95 -1.34 -2.65; C 1.87 0.17 -1.26; H 2.81 -0.30 -0.97; C 1.44 1.48 -0.87; H 1.98 2.18 -0.23; C 0.20 1.75 -1.53; H -0.39 2.66 -1.47; C -0.12 0.61 -2.32; H -1.02 0.49 -2.92; C -0.48 1.31 1.35; O -0.60 2.15 2.14; Si -2.70 -1.32 -0.68; H -3.83 -0.76 -1.48; H -3.00 -2.70 -0.25; H -1.53 -1.37 -1.58; Si -3.00 -0.02 1.25; H -2.34 -0.34 2.53; H -4.39 -0.56 1.39; H -3.16 1.43 1.01"}, {"saddle_between": "an intermediate with both the old and the new bonds and the product, by descents on the potential, whose saddle is like this one", "imaginary_mode_cm-1": "149i", "enthalpy_over_the_free_reactants_at_298_K_kJ_mol": {"ωB97M-V": -126.9, "PW6B95-D3(BJ)": -131.7, "PBE0-D3(BJ)": -132.6, "r²SCAN-D4": -116.7, "range": "15.9 kJ/mol, 13% of their mean size", "signs": "agree"}, "of_which_zero_point_kJ_mol": 15.4, "entropy_at_298_K_J_mol_K": -201.8, "parting": ["Si–Si 2.93 Å, order 0.15"], "forming": ["Mo–Si 2.54 Å, order 0.80", "Mo–Si 2.55 Å, order 0.78"], "other_bonds_between_the_two": ["C–Si 2.75 Å, order 0.13"], "charge_on_the_first_reactants_atoms_e": 0.31, "structure_Å": "Mo 0.00 0.00 0.00; C -2.29 0.25 -0.30; H -2.84 -0.23 0.52; H -2.67 1.23 -0.58; C -1.72 -0.60 -1.29; H -1.63 -0.31 -2.34; C -1.17 -1.81 -0.78; H -1.69 -2.33 0.03; H -0.63 -2.47 -1.47; C 2.19 0.60 0.42; H 2.48 1.48 0.99; C 2.04 0.53 -1.00; H 2.25 1.34 -1.70; C 1.69 -0.80 -1.35; H 1.50 -1.16 -2.36; C 1.66 -1.57 -0.14; H 1.46 -2.64 -0.06; C 1.98 -0.71 0.94; H 2.05 -0.99 1.99; C -0.77 -0.50 1.76; O -1.14 -0.84 2.79; Si -0.23 1.98 -1.58; H 0.72 3.12 -1.42; H -1.58 2.59 -1.65; H 0.03 1.48 -2.97; Si -0.37 2.14 1.34; H -1.66 2.85 1.09; H 0.70 3.16 1.11; H -0.33 1.92 2.82"}], "lowest_complexes_found": [{"what": "an intermediate with both the old and the new bonds", "enthalpy_over_the_free_reactants_at_298_K_kJ_mol": {"ωB97M-V": -140.9, "PW6B95-D3(BJ)": -148.6, "PBE0-D3(BJ)": -148.7, "r²SCAN-D4": -134.8, "range": "13.9 kJ/mol, 10% of their mean size", "signs": "agree"}, "entropy_at_298_K_J_mol_K": -198.2, "parting": ["Si–Si 2.79 Å, order 0.21"], "forming": ["Mo–Si 2.53 Å, order 0.78", "Mo–Si 2.55 Å, order 0.76"], "other_bonds_between_the_two": ["C–Si 2.66 Å, order 0.13", "C–Si 2.53 Å, order 0.17"], "charge_on_the_first_reactants_atoms_e": 0.28}, {"what": "the reactants' complex", "enthalpy_over_the_free_reactants_at_298_K_kJ_mol": {"ωB97M-V": -118.6, "PW6B95-D3(BJ)": -125.8, "PBE0-D3(BJ)": -136.1, "r²SCAN-D4": -129.6, "range": "17.5 kJ/mol, 14% of their mean size", "signs": "agree"}, "entropy_at_298_K_J_mol_K": -176.0, "parting": ["Si–Si 2.35 Å, order 0.93"], "forming": ["Mo–Si 4.11 Å, order 0.03", "Mo–Si 2.54 Å, order 0.70"], "other_bonds_between_the_two": ["Mo–H 1.70 Å, order 0.56", "C–Si 2.57 Å, order 0.15"], "charge_on_the_first_reactants_atoms_e": 0.2}]}], "rates": {"°C": [100, 200, 300, 400], "log10_rate_constant_cm3_per_molecule_and_s": {"ωB97M-V": [-15.6, -15.6, -15.5, -15.4], "PW6B95-D3(BJ)": [-13.8, -14.1, -14.3, -14.4], "PBE0-D3(BJ)": [-14.4, -14.6, -14.7, -14.8], "r²SCAN-D4": [-15.1, -15.1, -15.1, -15.1], "range": [1.8, 1.5, 1.2, 1.0]}, "ωB97M-V_log10_chance_per_collision": [-6.1, -6.1, -6.1, -6.1], "ωB97M-V_limited_at_300_°C_by": "a saddle", "ωB97M-V_tunnelling_factor_at_the_highest_saddle": [1.0, 1.0, 1.0, 1.0]}, "doubts": ["A single product has to lose its energy in collisions, so at a reactor's low pressure the rate can be far lower, or the product may fall apart in another way.", "Some of these results are doubtful; see the notes after them."], "notes_on_the_results": {"doubts": ["On the potential the singlet saddle's descent towards the products stops in a strained form, about 40 kJ/mol over them. The way between the two wasn't sought, so the barrier may be higher.", "Its highest saddle lies below the free reactants in electronic energy, where transition-state theory overstates the rate. No barrier was sought on the way into the complex before it.", "The product's values are for its lowest isomer, whose new ligands are 132° apart. The path may end in a higher isomer that has them side by side, and no way between the two was sought."]}, "run_times": ["search over shapes, conformers and spins, with the learned potential OrbMol-v2, 2 runs (8 to 21 atoms): 16 to 292 s each on 4 vCPUs (AMD EPYC, Intel Xeon).", "ωB97X-D3(BJ) relaxations and vibrations, and single points in four functionals, in PySCF (21 atoms): 5,896 s on 8 vCPUs (AMD EPYC).", "ωB97X-D3(BJ) relaxations and vibrations, and single points in four functionals, in PySCF (8 atoms): 60 s on 4 vCPUs (AMD EPYC).", "search over shapes, conformers and spins, with the learned potential OrbMol-v2 (29 atoms): 417 s on 16 vCPUs (AMD EPYC).", "ωB97X-D3(BJ) relaxations and vibrations, and single points in four functionals, in PySCF (29 atoms): 3,952 s on 16 vCPUs (AMD EPYC).", "search for a reaction's path, with the learned potential OrbMol-v2, 2 runs (29 atoms): 1,141 to 2,972 s each on 16 vCPUs (AMD EPYC, Intel Xeon).", "ωB97X-D3(BJ) saddle search and vibrations, and single points in four functionals, in PySCF, 2 runs (29 atoms): 4,878 to 11,227 s each on 16 vCPUs (AMD EPYC).", "ωB97X-D3(BJ) relaxation of a complex, its vibrations, and single points in four functionals, in PySCF, 2 runs (29 atoms): 3,863 to 5,774 s each on 16 vCPUs (AMD EPYC)."]}